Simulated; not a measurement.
{"material": "P6₃mc CdS(10-10) on Fm-3m Mg₂Si(110)", "family": "junctions of semiconductors and insulators", "design": {"substrate": "Mg2Si", "film": "CdS", "fit": 1}, "method": "One abrupt interface between two stoichiometric slabs in vacuum, at 0 K, with the film strained to the substrate. Indices are on the axes of each space group's standard setting. Each crystal was relaxed beforehand in r²SCAN+rVV10 in VASP. The learned potential PET-MAD ranked its faces and endings, and with D3 chose the arrangement, and but for magnetic metals and some other magnets set the film's thinning and inner displacements and each slab's far face, which DFT holds as they are. r²SCAN+rVV10 in our DFT code (PAW, 480 eV, dipole correction) relaxed up to 6 Å on each side of the interface, and the same atoms of each slab alone, for up to three pairs of endings. The values are those of the pair with the highest work of separation less the cost of its two cuts, which is the potential's less what the bare slabs gain in DFT. Band edges are those of the unstrained bulk crystals in HSE06, plus any spin–orbit shift from r²SCAN in VASP, lined up by the atoms' potentials in each slab's middle, and followed to the interface along any field there.", "check_against_measurements": {"summary": "The valence offsets were compared with published measurements on 103 pairs, whatever face was measured, and the conduction offsets on 40, many of them derived from measured gaps. They were 0.91 and 0.93 eV off (root mean square). Half of the valence offsets were within 0.38 eV, but 19 missed by over 1 eV, and the worst by 3.9 eV. Sorted afterwards, those with a face that is said to be made neutral by a partly filled plane, or with a warning of a field, did no better than predicting no change, and those with a gap of over 6 eV were about 1.2 eV off. The work and the dipole are unchecked. About a fifth of the library was added after this comparison: most of its magnets, ordered alloys and semimetals, every crystal of over 24 atoms, and those with Pr, Nd or a noble gas.", "properties": {"valence offset": {"bar": "missed, with a mean error in a change of 0.92 eV, against a bar of 0.35 and 1.76 for predicting no change", "least_change_taken_as_resolved": "0.95 eV"}, "conduction offset": {"bar": "missed, with a mean error in a change of 0.70 eV, against a bar of 0.35 and 1.42 for predicting no change", "least_change_taken_as_resolved": "0.95 eV"}}}, "known_limit": "Our DFT code often warns that a k-mesh, which is shifted off Γ, lacks the crystal's symmetry. For 107 bulk crystals with that warning, the HSE06 gaps were within 0.1 eV of VASP's. Its effect on the slabs is untested.", "warnings": ["Nothing tests how far the two crystals would react in time, or whether this interface could be grown. Other faces, endings or oxygen contents can give very different values."], "caution": "Some of these results are doubtful; see the notes after them.", "substrate": {"formula": "Mg2Si", "space_group": "Fm-3m", "lattice_lengths_A": [6.322, 6.322, 6.322], "face": "(110)", "cells_in_the_ending": 1, "outer_planes_before_relaxing": "Mg₂Si, Mg₂Si at 2.2 Å", "on_the_relaxed_bare_face": "each element's outermost atom lies at a depth of 0.0 Å for Si and 0.1 Å for Mg", "hse06_gap_eV": 0.54, "r2scan_rvv10_gap_without_spin_orbit_coupling_eV": 0.4, "spin_orbit_coupling_included": false, "bare_ionisation_energy_eV": 4.23, "bare_electron_affinity_eV": 3.69}, "film": {"formula": "CdS", "space_group": "P6_3mc", "lattice_lengths_A": [4.149, 4.149, 6.761], "face": "(10-10)", "cells_in_the_ending": 1, "outer_planes_before_relaxing": "CdS, CdS at 1.2 Å", "on_the_relaxed_bare_face": "each element's outermost atom lies at a depth of 0.0 Å for S and 0.7 Å for Cd", "note": "The lattice lengths are the unstrained crystal's, and the bare levels the strained film's.", "hse06_gap_eV": 2.19, "r2scan_rvv10_gap_without_spin_orbit_coupling_eV": 1.59, "spin_orbit_coupling_included": true, "bare_ionisation_energy_eV": 6.72, "bare_electron_affinity_eV": 4.53}, "fit": "5 cells of CdS(10-10) on 5 of Mg₂Si(110), with [1-21-3] along [1-1-2], in 141.3 Å² and 270 atoms; the film is strained by +3.3% and −2.5% in the plane and −0.5% along its normal", "values": {"valence_offset_eV": -1.53, "conduction_offset_eV": 0.12, "work_of_separation_J_per_m2": 0.8, "shortest_distance_across_A": 2.23, "interface_dipole_eV": 0.96, "alignment": "between types I and II, as the two conduction edges are nearly level"}, "standard_errors": {}, "definitions": {"valence_offset_eV": "The film's valence edge less the substrate's.", "conduction_offset_eV": "The film's conduction edge less the substrate's.", "work_of_separation_J_per_m2": "The energy to part the interface into two relaxed slabs, with the film still strained.", "shortest_distance_across_A": "The shortest distance between an atom of the substrate and one of the film.", "interface_dipole_eV": "How far joining raises the film's levels against the substrate's, from where a common vacuum level puts them."}, "search": ["the learned potential PET-MAD, with D3's dispersion, relaxed 32 placings, and has a work of separation of 0.97 J/m² for this one", "Mg₂Si ends, before relaxing and in one cell of its face, in Mg₂Si, Mg₂Si at 2.2 Å", "CdS ends, before relaxing and in one cell of its face, in CdS, CdS at 1.2 Å"], "other_endings": [], "bonding": "shortest distance across 2.23 Å (S–Si, the film's atom first); contacts within 1.17 times their covalent radii and 0.7 Å of both atoms' shortest: S–Si 0.7 per nm² at 2.23 Å, S–Mg 7.1 per nm² at 2.46–2.71 Å, Cd–Si 2.8 per nm² at 2.52–2.67 Å, Cd–Mg 4.2 per nm² at 2.70–3.30 Å", "structure": {"cell_A": [[4.47, 6.322, 0.0], [-13.411, 12.644, 0.0], [0.0, 0.0, 56.0]], "symbols": "Mg Mg Si Mg Mg Si Mg Mg Si Mg Mg Si Mg Mg Si Mg Mg Si Mg Mg Si Mg Mg Si Mg Mg Si Mg Mg Si Mg Mg Si Mg Mg Si Mg Mg Si Mg Mg Si Mg Mg Si Mg Mg Si Mg Mg Si Mg Mg Si Mg Mg Si Mg Mg Si Mg Mg Si Mg Mg Si Mg Mg Si Mg Mg Si Mg Mg Si Mg Mg Si Mg Mg Si Mg Mg Si Mg Mg Si Mg Mg Si Mg Mg Si Mg Mg Si Mg Mg Si Mg Mg Si Mg Mg Si Mg Mg Si Mg Mg Si Mg Mg Si Mg Mg Si Mg Mg Si Mg Mg Si Mg Mg Si Mg Mg Si Mg Mg Si Mg Mg Si Mg Mg Si Mg Mg Si Mg Mg Si Mg Mg Si Mg Mg Si Cd S Cd S Cd S Cd S Cd S Cd S Cd S Cd S Cd S Cd S Cd S Cd S Cd S Cd S Cd S Cd S Cd S Cd S Cd S Cd S Cd S Cd S Cd S Cd S Cd S Cd S Cd S Cd S Cd S Cd S Cd S Cd S Cd S Cd S Cd S Cd S Cd S Cd S Cd S Cd S Cd S Cd S Cd S Cd S Cd S Cd S Cd S Cd S Cd S Cd S Cd S Cd S Cd S Cd S Cd S Cd S Cd S Cd S Cd S Cd S", "substrate_atoms": 150, "positions_from_the_learned_potential_A": [[-8.94, 17.25, 7.3], [-8.94, 14.35, 7.3], [-6.71, 15.8, 7.18], [-6.7, 14.25, 9.42], [-11.17, 11.04, 9.42], [-8.94, 12.64, 9.4], [-8.94, 17.38, 11.67], [-8.94, 14.22, 11.67], [-6.71, 15.8, 11.67], [-6.71, 14.22, 13.91], [-11.18, 11.06, 13.91], [-8.94, 12.64, 13.91], [-8.94, 17.38, 16.14], [-8.94, 14.22, 16.14], [-6.71, 15.8, 16.14], [-6.71, 14.22, 18.38], [-11.18, 11.06, 18.38], [-8.94, 12.64, 18.38], [-8.94, 17.38, 20.61], [-8.94, 14.22, 20.61], [-6.71, 15.8, 20.61], [-6.71, 14.18, 22.83], [-11.18, 11.04, 22.83], [-8.95, 12.63, 22.84], [-8.94, 17.34, 25.01], [-8.97, 14.2, 25.1], [-6.73, 15.74, 25.0], [-6.69, 14.15, 27.28], [-11.24, 10.98, 27.23], [-9.03, 12.61, 27.32], [-4.47, 10.93, 7.3], [-4.47, 8.03, 7.3], [-2.24, 9.48, 7.18], [-2.23, 7.93, 9.42], [-2.23, 11.04, 9.42], [-4.47, 6.32, 9.4], [-4.47, 11.06, 11.67], [-4.47, 7.9, 11.67], [-2.24, 9.48, 11.67], [-2.24, 7.9, 13.91], [-2.24, 11.06, 13.91], [-4.47, 6.32, 13.91], [-4.47, 11.06, 16.14], [-4.47, 7.9, 16.14], [-2.24, 9.48, 16.14], [-2.24, 7.9, 18.38], [-2.24, 11.06, 18.38], [-4.47, 6.32, 18.38], [-4.47, 11.06, 20.61], [-4.47, 7.9, 20.61], [-2.24, 9.48, 20.61], [-2.22, 7.93, 22.89], [-2.23, 11.06, 22.86], [-4.47, 6.35, 22.81], [-4.45, 11.01, 25.13], [-4.48, 7.99, 25.07], [-2.19, 9.53, 25.1], [-2.14, 7.99, 27.34], [-2.03, 11.26, 27.81], [-4.43, 6.54, 27.17], [-8.94, 10.93, 7.3], [-4.47, 14.35, 7.3], [-6.71, 9.48, 7.18], [-6.7, 7.93, 9.42], [-6.7, 11.04, 9.42], [-4.47, 12.64, 9.4], [-8.94, 11.06, 11.67], [-4.47, 14.22, 11.67], [-6.71, 9.48, 11.67], [-6.71, 7.9, 13.91], [-6.71, 11.06, 13.91], [-4.47, 12.64, 13.91], [-8.94, 11.06, 16.14], [-4.47, 14.22, 16.14], [-6.71, 9.48, 16.14], [-6.71, 7.9, 18.38], [-6.71, 11.06, 18.38], [-4.47, 12.64, 18.38], [-8.94, 11.06, 20.61], [-4.47, 14.22, 20.61], [-6.71, 9.48, 20.61], [-6.73, 7.88, 22.86], [-6.72, 11.03, 22.89], [-4.48, 12.61, 22.82], [-9.01, 11.0, 25.08], [-4.48, 14.14, 25.1], [-6.77, 9.42, 25.08], [-6.96, 7.92, 27.75], [-6.87, 11.07, 27.15], [-4.55, 12.51, 27.25], [-0.0, 4.61, 7.3], [-0.0, 1.7, 7.3], [2.23, 3.16, 7.18], [-11.17, 14.25, 9.42], [2.24, 4.72, 9.42], [-13.41, 12.64, 9.4], [0.0, 4.74, 11.67], [-0.0, 1.58, 11.67], [2.24, 3.16, 11.67], [-11.18, 14.22, 13.91], [2.24, 4.74, 13.91], [0.0, 0.0, 13.91], [-0.0, 4.74, 16.14], [-0.0, 1.58, 16.14], [2.24, 3.16, 16.14], [-11.18, 14.22, 18.38], [2.24, 4.74, 18.38], [0.0, 0.0, 18.38], [0.0, 4.74, 20.61], [-0.0, 1.58, 20.61], [2.24, 3.16, 20.61], [-11.16, 14.22, 22.85], [2.24, 4.75, 22.84], [0.0, 0.01, 22.81], [0.09, 4.7, 25.08], [-0.01, 1.64, 25.01], [-11.15, 15.8, 25.05], [-11.15, 14.17, 27.28], [2.37, 4.72, 27.44], [0.01, 0.05, 27.07], [-4.47, 4.61, 7.3], [-0.0, 8.03, 7.3], [-2.24, 3.16, 7.18], [2.24, 7.93, 9.42], [-2.23, 4.72, 9.42], [0.0, 6.32, 9.4], [-4.47, 4.74, 11.67], [0.0, 7.9, 11.67], [-2.24, 3.16, 11.67], [2.24, 7.9, 13.91], [-2.24, 4.74, 13.91], [-0.0, 6.32, 13.91], [-4.47, 4.74, 16.14], [0.0, 7.9, 16.14], [-2.24, 3.16, 16.14], [2.24, 7.9, 18.38], [-2.24, 4.74, 18.38], [-0.0, 6.32, 18.38], [-4.47, 4.74, 20.61], [0.0, 7.9, 20.61], [-2.24, 3.16, 20.61], [2.23, 7.92, 22.83], [-2.24, 4.78, 22.84], [0.01, 6.33, 22.84], [-4.53, 4.84, 25.09], [0.06, 7.99, 25.07], [-2.23, 3.23, 25.0], [2.24, 8.03, 27.34], [-2.31, 4.89, 27.12], [-0.04, 6.31, 27.13], [-1.34, 8.71, 48.09], [-1.69, 4.08, 48.82], [-1.38, 1.9, 47.6], [0.65, 7.34, 47.47], [-1.86, 10.77, 45.05], [-2.45, 6.07, 45.14], [-2.27, 3.84, 43.93], [-0.18, 9.25, 43.94], [-0.93, 8.89, 41.54], [-1.52, 4.19, 41.53], [-1.37, 1.94, 40.36], [0.72, 7.35, 40.37], [-1.82, 10.79, 37.97], [-2.41, 6.09, 37.96], [-2.27, 3.84, 36.78], [-0.18, 9.25, 36.79], [-0.93, 8.89, 34.39], [-1.52, 4.19, 34.38], [-1.51, 1.88, 33.38], [0.6, 7.33, 33.06], [-1.98, 10.55, 31.09], [-2.52, 5.87, 30.84], [-2.06, 3.67, 29.48], [-0.97, 9.31, 29.12], [-3.13, 12.51, 48.09], [-3.48, 7.87, 48.82], [-3.17, 5.7, 47.6], [-1.14, 11.13, 47.47], [-8.12, 8.24, 45.05], [-4.24, 9.86, 45.14], [-4.05, 7.63, 43.93], [-6.43, 6.72, 43.94], [-2.71, 12.69, 41.54], [-3.31, 7.99, 41.53], [-3.16, 5.74, 40.36], [-1.07, 11.15, 40.37], [-8.08, 8.26, 37.97], [-4.2, 9.88, 37.96], [-4.05, 7.63, 36.78], [-6.43, 6.72, 36.79], [-2.71, 12.69, 34.39], [-3.31, 7.99, 34.38], [-3.15, 5.76, 33.27], [-1.04, 11.13, 33.3], [-8.32, 8.19, 30.99], [-4.3, 9.63, 30.88], [-4.25, 7.35, 29.67], [-6.68, 6.51, 29.99], [-9.38, 9.98, 48.09], [-5.26, 11.67, 48.82], [-4.95, 9.49, 47.6], [-7.39, 8.6, 47.47], [-9.91, 12.04, 45.05], [-6.03, 13.65, 45.14], [-5.84, 11.42, 43.93], [-8.22, 10.51, 43.94], [-8.97, 10.16, 41.54], [-5.09, 11.78, 41.53], [-4.95, 9.53, 40.36], [-7.33, 8.62, 40.37], [-9.87, 12.06, 37.97], [-5.99, 13.68, 37.96], [-5.84, 11.42, 36.78], [-8.22, 10.51, 36.79], [-8.97, 10.16, 34.39], [-5.09, 11.78, 34.38], [-5.02, 9.52, 33.29], [-7.38, 8.6, 33.26], [-9.34, 11.92, 29.95], [-6.23, 13.7, 30.84], [-5.31, 11.6, 29.63], [-7.54, 9.94, 29.28], [-11.17, 13.77, 48.09], [-7.05, 15.46, 48.82], [-6.74, 13.28, 47.6], [-9.18, 12.39, 47.47], [1.71, 3.19, 45.05], [-7.81, 17.45, 45.14], [-7.63, 15.22, 43.93], [-10.01, 14.31, 43.94], [-10.76, 13.95, 41.54], [-6.88, 15.57, 41.53], [-6.74, 13.32, 40.36], [-9.12, 12.41, 40.37], [1.76, 3.21, 37.97], [-7.78, 17.47, 37.96], [-7.63, 15.22, 36.78], [-10.01, 14.31, 36.79], [-10.76, 13.95, 34.39], [-6.88, 15.57, 34.38], [-6.88, 13.26, 33.29], [-9.2, 12.35, 32.96], [1.65, 3.11, 31.11], [-11.8, 11.35, 30.86], [-7.6, 15.58, 29.39], [-10.4, 15.63, 29.1], [0.45, 4.92, 48.09], [0.1, 0.29, 48.82], [-8.53, 17.08, 47.6], [2.44, 3.54, 47.47], [-0.08, 6.98, 45.05], [-0.66, 2.27, 45.14], [3.99, 6.37, 43.93], [1.61, 5.46, 43.94], [0.86, 5.1, 41.54], [0.27, 0.4, 41.53], [-8.53, 17.11, 40.36], [2.51, 3.56, 40.37], [-0.03, 7.0, 37.97], [-0.62, 2.3, 37.96], [3.99, 6.37, 36.78], [1.61, 5.46, 36.79], [0.86, 5.1, 34.39], [0.27, 0.4, 34.38], [-8.33, 17.19, 33.15], [-10.77, 16.29, 33.28], [-0.46, 7.3, 30.73], [-0.63, 2.16, 31.02], [0.08, 0.22, 29.58], [1.16, 6.33, 29.0]], "relaxed_positions_A": [[-8.94, 17.25, 7.3], [-8.94, 14.35, 7.3], [-6.71, 15.8, 7.18], [-6.7, 14.25, 9.42], [-11.17, 11.04, 9.42], [-8.94, 12.64, 9.4], [-8.94, 17.38, 11.67], [-8.94, 14.22, 11.67], [-6.71, 15.8, 11.67], [-6.71, 14.22, 13.91], [-11.18, 11.06, 13.91], [-8.94, 12.64, 13.91], [-8.94, 17.38, 16.14], [-8.94, 14.22, 16.14], [-6.71, 15.8, 16.14], [-6.71, 14.22, 18.38], [-11.18, 11.06, 18.38], [-8.94, 12.64, 18.38], [-8.94, 17.38, 20.61], [-8.94, 14.22, 20.61], [-6.71, 15.8, 20.61], [-6.7, 14.19, 22.83], [-11.18, 11.05, 22.83], [-8.95, 12.63, 22.85], [-8.95, 17.37, 25.02], [-8.97, 14.22, 25.08], [-6.72, 15.73, 25.0], [-6.7, 14.13, 27.28], [-11.25, 10.98, 27.22], [-9.03, 12.61, 27.27], [-4.47, 10.93, 7.3], [-4.47, 8.03, 7.3], [-2.24, 9.48, 7.18], [-2.23, 7.93, 9.42], [-2.23, 11.04, 9.42], [-4.47, 6.32, 9.4], [-4.47, 11.06, 11.67], [-4.47, 7.9, 11.67], [-2.24, 9.48, 11.67], [-2.24, 7.9, 13.91], [-2.24, 11.06, 13.91], [-4.47, 6.32, 13.91], [-4.47, 11.06, 16.14], [-4.47, 7.9, 16.14], [-2.24, 9.48, 16.14], [-2.24, 7.9, 18.38], [-2.24, 11.06, 18.38], [-4.47, 6.32, 18.38], [-4.47, 11.06, 20.61], [-4.47, 7.9, 20.61], [-2.24, 9.48, 20.61], [-2.22, 7.93, 22.9], [-2.23, 11.06, 22.87], [-4.47, 6.35, 22.83], [-4.47, 11.01, 25.14], [-4.46, 7.99, 25.07], [-2.19, 9.54, 25.14], [-2.14, 7.99, 27.39], [-2.06, 11.25, 27.85], [-4.45, 6.56, 27.22], [-8.94, 10.93, 7.3], [-4.47, 14.35, 7.3], [-6.71, 9.48, 7.18], [-6.7, 7.93, 9.42], [-6.7, 11.04, 9.42], [-4.47, 12.64, 9.4], [-8.94, 11.06, 11.67], [-4.47, 14.22, 11.67], [-6.71, 9.48, 11.67], [-6.71, 7.9, 13.91], [-6.71, 11.06, 13.91], [-4.47, 12.64, 13.91], [-8.94, 11.06, 16.14], [-4.47, 14.22, 16.14], [-6.71, 9.48, 16.14], [-6.71, 7.9, 18.38], [-6.71, 11.06, 18.38], [-4.47, 12.64, 18.38], [-8.94, 11.06, 20.61], [-4.47, 14.22, 20.61], [-6.71, 9.48, 20.61], [-6.73, 7.89, 22.87], [-6.71, 11.03, 22.89], [-4.48, 12.61, 22.84], [-9.0, 10.98, 25.05], [-4.47, 14.13, 25.14], [-6.76, 9.41, 25.11], [-6.96, 7.9, 27.81], [-6.89, 11.05, 27.19], [-4.56, 12.48, 27.3], [-0.0, 4.61, 7.3], [-0.0, 1.7, 7.3], [2.23, 3.16, 7.18], [-11.17, 14.25, 9.42], [2.24, 4.72, 9.42], [-13.41, 12.64, 9.4], [0.0, 4.74, 11.67], [0.0, 1.58, 11.67], [2.24, 3.16, 11.67], [-11.18, 14.22, 13.91], [2.24, 4.74, 13.91], [0.0, 0.0, 13.91], [0.0, 4.74, 16.14], [0.0, 1.58, 16.14], [2.24, 3.16, 16.14], [-11.18, 14.22, 18.38], [2.24, 4.74, 18.38], [0.0, 0.0, 18.38], [0.0, 4.74, 20.61], [0.0, 1.58, 20.61], [2.24, 3.16, 20.61], [-11.17, 14.23, 22.85], [2.24, 4.75, 22.84], [0.0, 0.02, 22.83], [0.09, 4.71, 25.09], [0.01, 1.66, 25.03], [-11.15, 15.82, 25.08], [-11.15, 14.2, 27.3], [2.41, 4.73, 27.49], [0.03, 0.07, 27.11], [-4.47, 4.61, 7.3], [-0.0, 8.03, 7.3], [-2.24, 3.16, 7.18], [2.24, 7.93, 9.42], [-2.23, 4.72, 9.42], [0.0, 6.32, 9.4], [-4.47, 4.74, 11.67], [0.0, 7.9, 11.67], [-2.24, 3.16, 11.67], [2.24, 7.9, 13.91], [-2.24, 4.74, 13.91], [0.0, 6.32, 13.91], [-4.47, 4.74, 16.14], [0.0, 7.9, 16.14], [-2.24, 3.16, 16.14], [2.24, 7.9, 18.38], [-2.24, 4.74, 18.38], [0.0, 6.32, 18.38], [-4.47, 4.74, 20.61], [0.0, 7.9, 20.61], [-2.24, 3.16, 20.61], [2.23, 7.93, 22.84], [-2.24, 4.78, 22.84], [0.01, 6.33, 22.86], [-4.53, 4.85, 25.12], [0.06, 8.0, 25.09], [-2.23, 3.23, 25.03], [2.29, 8.03, 27.39], [-2.33, 4.89, 27.17], [-0.03, 6.3, 27.18], [-1.35, 8.72, 48.17], [-1.7, 4.09, 48.9], [-1.39, 1.91, 47.68], [0.64, 7.34, 47.55], [-1.88, 10.78, 45.13], [-2.46, 6.08, 45.21], [-2.28, 3.85, 44.01], [-0.19, 9.26, 44.02], [-0.94, 8.9, 41.62], [-1.53, 4.2, 41.61], [-1.38, 1.95, 40.44], [0.71, 7.36, 40.45], [-1.83, 10.8, 38.05], [-2.42, 6.1, 38.04], [-2.28, 3.85, 36.86], [-0.19, 9.26, 36.87], [-0.94, 8.9, 34.47], [-1.53, 4.2, 34.46], [-1.5, 1.9, 33.42], [0.59, 7.35, 33.15], [-1.97, 10.55, 31.14], [-2.49, 5.85, 30.91], [-2.03, 3.65, 29.56], [-0.97, 9.31, 29.16], [-3.14, 12.52, 48.17], [-3.49, 7.88, 48.9], [-3.18, 5.71, 47.68], [-1.15, 11.14, 47.55], [-8.13, 8.25, 45.13], [-4.25, 9.87, 45.21], [-4.07, 7.64, 44.01], [-6.45, 6.73, 44.02], [-2.73, 12.7, 41.62], [-3.32, 8.0, 41.61], [-3.17, 5.74, 40.44], [-1.08, 11.15, 40.45], [-8.09, 8.27, 38.05], [-4.21, 9.89, 38.04], [-4.07, 7.64, 36.86], [-6.45, 6.73, 36.87], [-2.73, 12.7, 34.47], [-3.32, 8.0, 34.46], [-3.16, 5.77, 33.32], [-1.05, 11.14, 33.37], [-8.32, 8.18, 31.06], [-4.29, 9.62, 30.93], [-4.24, 7.33, 29.73], [-6.67, 6.51, 30.05], [-9.4, 9.99, 48.17], [-5.28, 11.68, 48.9], [-4.96, 9.5, 47.68], [-7.41, 8.61, 47.55], [-9.92, 12.05, 45.13], [-6.04, 13.66, 45.21], [-5.85, 11.43, 44.01], [-8.23, 10.52, 44.02], [-8.98, 10.17, 41.62], [-5.11, 11.79, 41.61], [-4.96, 9.54, 40.44], [-7.34, 8.63, 40.45], [-9.88, 12.07, 38.05], [-6.0, 13.68, 38.04], [-5.85, 11.43, 36.86], [-8.23, 10.52, 36.87], [-8.98, 10.17, 34.47], [-5.11, 11.79, 34.46], [-5.03, 9.53, 33.33], [-7.38, 8.61, 33.35], [-9.4, 11.87, 29.81], [-6.23, 13.69, 30.93], [-5.34, 11.59, 29.69], [-7.54, 9.93, 29.32], [-11.18, 13.78, 48.17], [-7.06, 15.47, 48.9], [-6.75, 13.29, 47.68], [-9.19, 12.4, 47.55], [1.7, 3.2, 45.13], [-7.83, 17.46, 45.21], [-7.64, 15.23, 44.01], [-10.02, 14.32, 44.02], [-10.77, 13.96, 41.62], [-6.89, 15.58, 41.61], [-6.75, 13.33, 40.44], [-9.13, 12.42, 40.45], [1.74, 3.22, 38.05], [-7.79, 17.48, 38.04], [-7.64, 15.23, 36.86], [-10.02, 14.32, 36.87], [-10.77, 13.96, 34.47], [-6.89, 15.58, 34.46], [-6.91, 13.27, 33.36], [-9.22, 12.37, 33.14], [1.66, 3.12, 31.13], [-11.76, 11.34, 30.95], [-7.53, 15.58, 29.46], [-10.35, 15.63, 29.14], [0.44, 4.93, 48.17], [0.09, 0.3, 48.9], [-8.54, 17.09, 47.68], [2.43, 3.55, 47.55], [-0.09, 6.99, 45.13], [-0.67, 2.28, 45.21], [3.98, 6.38, 44.01], [1.6, 5.47, 44.02], [0.85, 5.11, 41.62], [0.26, 0.41, 41.61], [-8.54, 17.12, 40.44], [2.49, 3.57, 40.45], [-0.04, 7.01, 38.05], [-0.64, 2.31, 38.04], [3.98, 6.38, 36.86], [1.6, 5.47, 36.87], [0.85, 5.11, 34.47], [0.26, 0.41, 34.46], [-8.35, 17.19, 33.22], [-10.8, 16.3, 33.33], [-0.44, 7.31, 30.8], [-0.61, 2.13, 31.06], [0.11, 0.17, 29.62], [1.18, 6.36, 29.05]], "largest_force_eV_per_A": 0.029}, "notes_on_the_results": {"warnings": ["The joined cell has next to no gap in r²SCAN, so the offsets depend on how the states there are filled.", "The joined cell has rearranged, moving an atom of S in CdS by 1.5 Å, and another search could end elsewhere.", "The crystals have begun to react or mix, and the values include that. These atoms have lost at least half of their shortest bonds to their own crystal, and are bonded to the other: 1 Cd of CdS (from S to Si) and 1 S of CdS (from Cd to Si)."]}, "run_times": ["structure search with the learned potential PET-MAD and D3 (270 atoms): 426 s on 16 vCPUs (AMD EPYC).", "r²SCAN+rVV10 potentials and edges of a bulk crystal in our DFT code, 2 runs (3 to 4 atoms): 5 s each on 16 vCPUs (AMD EPYC, Intel Xeon).", "HSE06 band edges of a bulk crystal in our DFT code, 2 runs (3 to 4 atoms): 7 to 23 s each on 16 vCPUs (AMD EPYC, Intel Xeon).", "r²SCAN+rVV10 relaxation of a slab in our DFT code, 3 runs (120 to 270 atoms): 108 to 1,212 s each on 16 vCPUs (AMD EPYC, Intel Xeon).", "r²SCAN+rVV10 single point of a slab in our DFT code (270 atoms): 224 s on 60 vCPUs (AMD EPYC).", "r²SCAN+rVV10 single point of a slab in our DFT code, 2 runs (120 to 150 atoms): 133 to 138 s each on 16 vCPUs (AMD EPYC)."]}